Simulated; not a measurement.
{"material": "Fd-3m LaRu₂(110) on F-43m AlP(110)", "family": "metals on semiconductors and insulators", "design": {"substrate": "AlP", "film": "LaRu2", "fit": 1}, "method": "One abrupt interface between two stoichiometric slabs in vacuum, at 0 K, with the film strained to the substrate. Indices are on the axes of each space group's standard setting. Each crystal was relaxed beforehand in r²SCAN+rVV10 in VASP. The learned potential PET-MAD ranked its faces and endings, and with D3 chose the arrangement, and but for magnetic metals and some other magnets set the film's thinning and inner displacements and each slab's far face, which DFT holds as they are. r²SCAN+rVV10 in our DFT code (PAW, 480 eV, dipole correction) relaxed up to 6 Å on each side of the interface, and the same atoms of each slab alone, for up to three pairs of endings. The values are those of the pair with the highest work of separation less the cost of its two cuts, which is the potential's less what the bare slabs gain in DFT. Band edges are those of the unstrained bulk crystals in HSE06, plus any spin–orbit shift from r²SCAN in VASP, lined up by the atoms' potentials in each slab's middle, and followed to the interface along any field there.", "check_against_measurements": {"summary": "The barriers were compared with published measurements on 249 pairs, whatever face was measured and with a pair's two barriers related by its measured gap, and were 0.45 eV off for electrons and 0.53 for holes (root mean square), with the largest misses on wide gaps. Their differences between two substrates under one metal beat predicting none, though for electrons only narrowly without the gaps of over 5 eV, but those between two metals on one substrate didn't: they were 0.44 eV off against 0.38, though 70% of those measured at 0.2 eV or more had the right sign. The works were compared with those of 62 pairs, mostly from liquid drops on ceramics or glass and then raised by 28% (the median by which the solid metals' calculated surface energies exceed their liquids' measured surface tensions), and were 0.76 J/m² too high on average, most of all on nitrides, SiC and diamond, and their differences were worse than predicting none (1.04 against 0.54 J/m²). The dipole is unchecked. Where two metals' barriers were calculated to differ by 0.65 eV or more, the measured difference was typically a third of that, so a ranking of metals is the calculation's, and may not hold in real contacts. The 25 electron barriers that were calculated at 0.6 eV or less, with 1.5 eV or more for holes, were 0.5 eV too low on average. About a fifth of the library was added after this comparison: most of its magnets, ordered alloys and semimetals, every crystal of over 24 atoms, and those with Pr, Nd or a noble gas. Eleven electron barriers with those metals, seven of them Cr's, were then 0.77 eV off, or 0.43 without Cr on BN, which was 2.2 eV too low. Three more were stopped unfinished.", "properties": {"electron barrier": {"bar": "missed, with an error in a change of substrate of 0.63 eV, against a bar of 0.40 and 1.31 for predicting no change", "least_change_taken_as_resolved": "0.65 eV"}, "hole barrier": {"bar": "missed, with an error in a change of substrate of 0.80 eV, against a bar of 0.40 and 1.71 for predicting no change", "least_change_taken_as_resolved": "0.8 eV"}}, "failed": {"a barrier's change between two metals on one substrate": "an error of 0.44 eV, against a bar of 0.40 and 0.38 for predicting no change", "work of separation": "an error in a change of 1.04 J/m², against a bar of 0.45 and 0.54 for predicting no change"}}, "known_limit": "Against measurements of liquid metals on crystals with a gap, this method's works of separation did worse than predicting no change. They are those of ideal, clean faces, and can be many times the measured ones, above all on diamond, SiC and nitrides. Our DFT code often warns that a k-mesh, which is shifted off Γ, lacks the crystal's symmetry. For 107 bulk crystals with that warning, the HSE06 gaps were within 0.1 eV of VASP's. Its effect on the slabs is untested.", "warnings": ["Nothing tests how far the two crystals would react in time, or whether this interface could be grown. Other faces, endings or oxygen contents can give very different values."], "substrate": {"formula": "AlP", "space_group": "F-43m", "lattice_lengths_A": [5.464, 5.464, 5.464], "face": "(110)", "cells_in_the_ending": 1, "outer_planes_before_relaxing": "AlP, AlP at 1.9 Å", "on_the_relaxed_bare_face": "each element's outermost atom lies at a depth of 0.0 Å for P and 0.6 Å for Al", "hse06_gap_eV": 2.27, "r2scan_rvv10_gap_without_spin_orbit_coupling_eV": 1.86, "spin_orbit_coupling_included": false, "bare_ionisation_energy_eV": 6.29, "bare_electron_affinity_eV": 4.02}, "film": {"formula": "LaRu2", "space_group": "Fd-3m", "lattice_lengths_A": [7.657, 7.657, 7.657], "face": "(110)", "cells_in_the_ending": 1, "outer_planes_before_relaxing": "Ru, La₂Ru₂ at 1.4 Å, Ru₂ at 2.7 Å (the cut goes through a plane of Ru₂, and leaves it partly filled, with Ru)", "on_the_relaxed_bare_face": "each element's outermost atom lies at a depth of 0.0 Å for Ru and 0.7 Å for La", "note": "The lattice lengths are the unstrained crystal's, and the bare levels the strained film's.", "bare_work_function_eV": 3.27}, "fit": "1 cell of LaRu₂(110) on 2 of AlP(110), with [1-10] along [001], in 42.2 Å² and 70 atoms; the film is strained by +0.9% and +0.9% in the plane and −1.8% along its normal", "values": {"electron_barrier_eV": 0.72, "hole_barrier_eV": 1.55, "work_of_separation_J_per_m2": 2.45, "shortest_distance_across_A": 2.21, "interface_dipole_eV": -1.47}, "standard_errors": {"work_of_separation_J_per_m2": 0.01, "electron_barrier_eV": 0.15, "hole_barrier_eV": 0.15, "interface_dipole_eV": 0.03, "shortest_distance_across_A": 0.05}, "definitions": {"electron_barrier_eV": "The substrate's conduction edge less the Fermi level.", "hole_barrier_eV": "The Fermi level less the substrate's valence edge.", "work_of_separation_J_per_m2": "The energy to part the interface into two relaxed slabs, with the film still strained.", "shortest_distance_across_A": "The shortest distance between an atom of the substrate and one of the film.", "interface_dipole_eV": "How far joining raises the film's levels against the substrate's, from where a common vacuum level puts them.", "standard_errors": "Rough allowances for tied endings, a field in a slab, charge in r²SCAN's bands or a semimetal's gap on the k-mesh. They aren't statistical, and leave out the method's own error."}, "search": ["the learned potential PET-MAD, with D3's dispersion, relaxed 30 placings of 3 pairs of endings, and has a work of separation of 2.39 J/m² for this one", "AlP ends, before relaxing and in one cell of its face, in AlP, AlP at 1.9 Å", "LaRu₂ ends, before relaxing and in one cell of its face, in Ru, La₂Ru₂ at 1.4 Å, Ru₂ at 2.7 Å (the cut goes through a plane of Ru₂, and leaves it partly filled, with Ru)"], "other_endings": ["in the same DFT with LaRu₂ ending in Ru₂, La₂Ru₂ at 1.4 Å, Ru₂ at 2.7 Å, which ranks 0.02 J/m² behind: electron barrier 1.02 eV, hole barrier 1.25 eV, dipole −1.41 eV and work of separation 2.48 J/m², with a bare work function of 3.62 eV for LaRu₂ and Ru–P nearest across (its joined cell's furthest atom, of Ru, moved 0.91 Å)", "in the same DFT with LaRu₂ ending in La₂Ru₂, Ru₂ at 1.4 Å, La₂Ru₂ at 2.7 Å, which ranks 0.35 J/m² behind: electron barrier 0.71 eV, hole barrier 1.55 eV, dipole −2.00 eV and work of separation 2.14 J/m², with a bare work function of 2.73 eV for LaRu₂ and Ru–P nearest across (its joined cell's furthest atom, of Al, moved 1.55 Å; less sure, for a rearranged joined cell)", "another pair of endings ties with the first, in this ranking or in the potential's alone, so its values could have come first"], "bonding": "shortest distance across 2.21 Å (Ru–P, the film's atom first); contacts within 1.17 times their covalent radii and 0.7 Å of both atoms' shortest: Ru–P 11.8 per nm² at 2.21–2.73 Å, Ru–Al 16.6 per nm² at 2.52–2.79 Å, La–P 4.7 per nm² at 2.91–2.98 Å, La–Al 4.7 per nm² at 2.94–3.26 Å", "structure": {"cell_A": [[0.0, 5.464, 0.0], [-7.727, 0.0, 0.0], [0.0, 0.0, 44.8]], "symbols": "Al P Al P Al P Al P Al P Al P Al P Al P Al P Al P Al P Al P Al P Al P Al P Al P Al P Al P Al P Al P Ru La La Ru Ru Ru Ru La La Ru Ru Ru Ru La La Ru Ru Ru Ru La La Ru Ru Ru Ru La La Ru Ru Ru", "substrate_atoms": 40, "positions_from_the_learned_potential_A": [[-1.94, 2.33, 7.49], [-3.87, 1.22, 6.88], [-3.86, 0.0, 8.91], [-1.93, 4.1, 9.0], [-1.93, 2.72, 10.94], [-3.86, 1.34, 10.9], [-3.86, 0.0, 12.85], [-1.93, 4.1, 12.85], [-1.93, 2.73, 14.78], [-3.86, 1.37, 14.78], [-3.86, 0.0, 16.71], [-1.93, 4.1, 16.71], [-1.93, 2.73, 18.64], [-3.86, 1.37, 18.64], [-3.92, 0.0, 20.58], [-1.94, 4.19, 20.53], [-2.02, 2.64, 22.24], [-3.88, 1.24, 22.6], [-3.43, 0.12, 24.8], [-2.01, 3.14, 24.54], [-5.8, 2.33, 7.49], [-0.0, 1.22, 6.88], [-0.0, 0.0, 8.91], [-5.8, 4.1, 9.0], [-5.79, 2.72, 10.94], [-7.73, 1.34, 10.9], [0.0, 0.0, 12.85], [-5.8, 4.1, 12.85], [-5.8, 2.73, 14.78], [0.0, 1.37, 14.78], [0.0, 0.0, 16.71], [-5.8, 4.1, 16.71], [-5.8, 2.73, 18.64], [0.0, 1.37, 18.64], [-7.66, 5.46, 20.55], [-5.78, 4.03, 20.58], [-5.72, 2.76, 22.59], [-0.04, 1.44, 22.45], [-0.38, 0.05, 24.29], [-5.71, 4.57, 24.12], [-0.2, 2.8, 37.92], [-4.25, 2.8, 37.17], [-6.71, 0.08, 37.27], [-1.79, 1.29, 36.84], [-1.79, 4.31, 36.85], [-3.68, 0.07, 35.52], [-7.32, 2.81, 35.6], [-0.62, 0.07, 34.24], [-2.61, 2.81, 34.21], [-5.55, 4.19, 34.45], [-5.56, 1.43, 34.45], [-7.39, 2.81, 32.88], [-3.55, 0.09, 32.95], [-4.53, 2.82, 31.63], [-6.45, 0.09, 31.63], [-1.62, 1.45, 31.63], [-1.62, 4.19, 31.63], [-3.58, 0.15, 30.22], [-7.42, 2.88, 30.23], [-0.69, 0.22, 29.09], [-2.52, 2.92, 28.92], [-5.45, 4.21, 28.96], [-5.42, 1.6, 29.04], [-7.5, 3.01, 27.61], [-3.48, 0.17, 27.63], [-4.52, 2.92, 26.26], [-6.42, 0.32, 26.67], [-1.66, 1.56, 26.12], [-1.56, 4.41, 26.3], [-7.46, 2.95, 24.59]], "relaxed_positions_A": [[-1.94, 2.33, 7.49], [-3.87, 1.22, 6.88], [-3.86, 0.0, 8.91], [-1.93, 4.1, 9.0], [-1.93, 2.72, 10.94], [-3.86, 1.34, 10.9], [-3.86, 0.0, 12.85], [-1.93, 4.1, 12.85], [-1.93, 2.73, 14.78], [-3.86, 1.37, 14.78], [-3.86, 0.0, 16.71], [-1.93, 4.1, 16.71], [-1.93, 2.73, 18.64], [-3.86, 1.37, 18.64], [-3.93, -0.01, 20.59], [-1.94, 4.18, 20.54], [-2.06, 2.63, 22.26], [-3.9, 1.24, 22.59], [-3.43, 0.22, 24.84], [-1.93, 3.13, 24.56], [-5.8, 2.33, 7.49], [-0.0, 1.22, 6.88], [-0.0, 0.0, 8.91], [-5.8, 4.1, 9.0], [-5.79, 2.72, 10.94], [-7.73, 1.34, 10.9], [0.0, 0.0, 12.85], [-5.8, 4.1, 12.85], [-5.8, 2.73, 14.78], [0.0, 1.37, 14.78], [0.0, 0.0, 16.71], [-5.8, 4.1, 16.71], [-5.8, 2.73, 18.64], [0.0, 1.37, 18.64], [-7.66, 5.47, 20.58], [-5.8, 4.02, 20.6], [-5.72, 2.78, 22.65], [-0.05, 1.45, 22.48], [-0.36, 0.07, 24.33], [-5.66, 4.56, 24.19], [-0.08, 2.92, 38.01], [-4.13, 2.92, 37.26], [-6.59, 0.19, 37.36], [-1.66, 1.41, 36.94], [-1.66, 4.43, 36.94], [-3.55, 0.19, 35.61], [-7.19, 2.92, 35.7], [-0.49, 0.19, 34.33], [-2.48, 2.93, 34.31], [-5.43, 4.31, 34.54], [-5.43, 1.55, 34.54], [-7.26, 2.92, 32.97], [-3.42, 0.2, 33.04], [-4.4, 2.94, 31.72], [-6.32, 0.21, 31.73], [-1.5, 1.57, 31.72], [-1.5, 4.31, 31.72], [-3.53, 0.25, 30.27], [-7.28, 3.01, 30.34], [-0.59, 0.32, 29.21], [-2.44, 3.02, 29.06], [-5.41, 4.33, 29.11], [-5.37, 1.7, 29.11], [-7.48, 3.07, 27.6], [-3.4, 0.26, 27.63], [-4.46, 3.06, 26.47], [-6.38, 0.38, 26.7], [-1.64, 1.62, 26.21], [-1.56, 4.47, 26.27], [-7.38, 2.95, 24.73]], "largest_force_eV_per_A": 0.056}, "run_times": ["structure search with the learned potential PET-MAD and D3 (70 atoms): 170 s on 16 vCPUs (Intel Xeon).", "r²SCAN+rVV10 potentials and edges of a bulk crystal in our DFT code (2 atoms): 12 s on 16 vCPUs (AMD EPYC).", "HSE06 band edges of a bulk crystal in our DFT code (2 atoms): 4 s on 16 vCPUs (AMD EPYC).", "r²SCAN+rVV10 relaxation of a slab in our DFT code, 8 runs (30 to 70 atoms): 26 to 386 s each on 16 vCPUs (AMD EPYC).", "r²SCAN+rVV10 single point of a slab in our DFT code, 7 runs (30 to 70 atoms): 17 to 196 s each on 16 vCPUs (AMD EPYC, Intel Xeon)."]}